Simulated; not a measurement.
{"formula": "Sc2Ta3C4", "space_group": "C2/m", "property": "plasma frequency and Fermi velocity", "method": {"name": "r²SCAN", "program": "The DFT code and BoltzTraP2 26.3.1", "known_error": "In our tests on 28 metals, its plasma frequencies missed the measured ones by 13% in the median and were mostly too high, most of all in the magnets Fe and FeSn, at 1.7 and 2.6 times the measured."}, "notes": ["BoltzTraP2 interpolated the bands from 3886 irreducible k-points. The sums over the Fermi surface are at 300 K, without spin–orbit coupling. The plasma frequency is Drude's, unscreened. All electrons are taken to have one mean free path λ, which isn't calculated. Correlations that make electrons heavier are left out."], "structure": {"cell": {"a": 10.519, "b": 3.165, "c": 7.887, "beta": 118.78}, "sites": [["Sc", "4i", 0.3963, 0, 0.6061], ["Ta", "2a", 0, 0, 0], ["Ta", "4i", 0.2105, 0, 0.8159], ["C", "4i", 0.2025, 0, 0.2928], ["C", "4i", 0.396, 0, 0.0951]], "relaxed_in": "r²SCAN", "starting_structure": "a guess, made by putting other elements into another crystal's structure, and relaxing or resizing it with learned potentials"}, "values": {"plasma_frequency_eV": 3.61, "rms_fermi_velocity_1e5_m_per_s": 4.47, "resistivity_times_mean_free_path_1e-16_ohm_m2": 18.1, "lowest_plasma_frequency_eV": 2.93, "highest_plasma_frequency_eV": 4.1, "resistivity_times_mean_free_path_along_best_axis_1e-16_ohm_m2": 14.6, "resistivity_times_mean_free_path_along_worst_axis_1e-16_ohm_m2": 28.8}, "ground_state": {"method": "r²SCAN", "program": "dft", "energy_above_hull_meV_per_atom": 0, "magnetic_order": "none"}, "notes_on_the_results": {"notes": ["The plasma frequency is 4.10 eV at 3° from a, 3.69 along b and 2.93 at 3° from the normal to the ab plane, with a root mean square of 3.61. On their own k-mesh, these sums have 0.32 states per eV and atom at the Fermi level.", "The resistivity times λ is 14.6 × 10⁻¹⁶ Ω m² at 2° from a, 16.1 along b and 28.8 at 2° from the normal to the ab plane, with a harmonic mean of 18.1."]}, "run_times": {"this_property": ["r²SCAN single point with band energies, 8 runs (9 atoms, 400 k-points): from 10 s (bands at 198 k-points) to 29 s (bands at 1,943 k-points) on 16 vCPUs (AMD EPYC), summing to 2.2 min.", "BoltzTraP2, band interpolation and Boltzmann transport, 3 runs (9 atoms, 4 bands): from 4 s (198 irreducible k-points) to 9 s (1,320 irreducible k-points) on 4 vCPUs (AMD EPYC), summing to 18 s.", "BoltzTraP2, band interpolation and Boltzmann transport (9 atoms, 4 bands, 3,886 irreducible k-points): 49 s on 32 vCPUs (AMD EPYC).", "Together these used 63 vCPU-minutes."]}}